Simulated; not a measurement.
{"material": "I-4 Ni₃P(110) on Pn-3m Cu₂O(110)", "family": "metals on semiconductors and insulators", "design": {"substrate": "Cu2O", "film": "Ni3P", "fit": 1}, "method": "One abrupt interface between two stoichiometric slabs in vacuum, at 0 K, with the film strained to the substrate. Indices are on the axes of each space group's standard setting. Each crystal was relaxed beforehand in r²SCAN+rVV10 in VASP. The learned potential PET-MAD ranked its faces and endings, and with D3 chose the arrangement, and but for magnetic metals and some other magnets set the film's thinning and inner displacements and each slab's far face, which DFT holds as they are. r²SCAN+rVV10 in our DFT code (PAW, 480 eV, dipole correction) relaxed up to 6 Å on each side of the interface, and the same atoms of each slab alone, for up to three pairs of endings. The values are those of the pair with the highest work of separation less the cost of its two cuts, which is the potential's less what the bare slabs gain in DFT. That pair's bare substrate is then looked up in a table, made once beforehand, of the slabs that this library's calculations relaxed for the same cut of that face. The lowest in the same cell and on the same k-mesh is taken, unless one on another mesh, or in a smaller cell that tiles this one, is clearly lower. Any with more paired anions is passed over. The table's slab is run as it stands, in this cell and on this k-mesh, and here it's 0.12 J/m² lower than the search's own. So the work of separation, the substrate's bare levels and the dipole are that slab's. The bare film is the search's own, and may not be its lowest. The field that carries the joined cell's band edges to the interface is still fitted with the search's own slab. Band edges are those of the unstrained bulk crystals in HSE06, plus any spin–orbit shift, lined up by the atoms' potentials in each slab's middle, and followed to the interface along any field there. The spin–orbit shifts of Cu₂O are from r²SCAN in VASP.", "check_against_measurements": {"summary": "The barriers were compared with published measurements on 249 pairs, whatever face was measured and with a pair's two barriers related by its measured gap, and were 0.45 eV off for electrons and 0.53 for holes (root mean square), with the largest misses on wide gaps. Their differences between two substrates under one metal beat predicting none, though for electrons only narrowly without the gaps of over 5 eV, but those between two metals on one substrate didn't: they were 0.44 eV off against 0.38, though 70% of those measured at 0.2 eV or more had the right sign. The works were compared with those of 62 pairs, mostly from liquid drops on ceramics or glass and then raised by 28% (the median by which the solid metals' calculated surface energies exceed their liquids' measured surface tensions), and were 0.76 J/m² too high on average, most of all on nitrides, SiC and diamond, and their differences were worse than predicting none (1.04 against 0.54 J/m²). The dipole is unchecked. Where two metals' barriers were calculated to differ by 0.65 eV or more, the measured difference was typically a third of that, so a ranking of metals is the calculation's, and may not hold in real contacts. The 25 electron barriers that were calculated at 0.6 eV or less, with 1.5 eV or more for holes, were 0.5 eV too low on average. About a fifth of the library was added after this comparison: most of its magnets, ordered alloys and semimetals, every crystal of over 24 atoms, and those with Pr, Nd or a noble gas. Eleven electron barriers with those metals, seven of them Cr's, were then 0.77 eV off, or 0.43 without Cr on BN, which was 2.2 eV too low. Three more were stopped unfinished.", "properties": {"electron barrier": {"bar": "missed, with an error in a change of substrate of 0.63 eV, against a bar of 0.40 and 1.31 for predicting no change", "least_change_taken_as_resolved": "0.65 eV"}, "hole barrier": {"bar": "missed, with an error in a change of substrate of 0.80 eV, against a bar of 0.40 and 1.71 for predicting no change", "least_change_taken_as_resolved": "0.8 eV"}}, "failed": {"a barrier's change between two metals on one substrate": "an error of 0.44 eV, against a bar of 0.40 and 0.38 for predicting no change", "work of separation": "an error in a change of 1.04 J/m², against a bar of 0.45 and 0.54 for predicting no change"}}, "known_limit": "Against measurements of liquid metals on crystals with a gap, this method's works of separation did worse than predicting no change. They are those of ideal, clean faces, and can be many times the measured ones, above all on diamond, SiC and nitrides.", "warnings": ["Nothing tests how far the two crystals would react in time, or whether this interface could be grown. Other faces, endings or oxygen contents can give very different values."], "caution": "Some of these results are doubtful; see the notes after them.", "substrate": {"formula": "Cu2O", "space_group": "Pn-3m", "lattice_lengths_A": [4.24, 4.24, 4.24], "face": "(110)", "cells_in_the_ending": 1, "outer_planes_before_relaxing": "Cu, Cu₂O₂ at 1.5 Å, Cu₂ at 3.0 Å (the cut goes through a plane of Cu₂, and leaves it partly filled, with Cu)", "on_the_relaxed_bare_face": "each element's outermost atom lies at a depth of 0.0 Å for O and 0.6 Å for Cu", "hse06_gap_eV": 1.95, "r2scan_rvv10_gap_without_spin_orbit_coupling_eV": 0.79, "spin_orbit_coupling_included": true, "bare_ionisation_energy_eV": null, "bare_electron_affinity_eV": null}, "film": {"formula": "Ni3P", "space_group": "I-4", "lattice_lengths_A": [8.844, 8.844, 4.317], "face": "(110)", "cells_in_the_ending": 1, "outer_planes_before_relaxing": "Ni₂, NiP at 0.4 Å, P at 1.0 Å, Ni at 1.3 Å", "on_the_relaxed_bare_face": "each element's outermost atom lies at a depth of 0.0 Å for Ni and 0.1 Å for P", "note": "The lattice lengths are the unstrained crystal's, and the bare levels the strained film's.", "bare_work_function_eV": 4.87}, "fit": "2 cells of Ni₃P(110) on 2 of Cu₂O(110), with [001] along [001], in 50.8 Å² and 160 atoms; the film is strained by −1.8% and −4.1% in the plane and +3.5% along its normal", "values": {"electron_barrier_eV": 1.05, "hole_barrier_eV": 0.9, "work_of_separation_J_per_m2": 1.84, "shortest_distance_across_A": 2.08, "interface_dipole_eV": null}, "standard_errors": {}, "definitions": {"electron_barrier_eV": "The substrate's conduction edge less the Fermi level.", "hole_barrier_eV": "The Fermi level less the substrate's valence edge.", "work_of_separation_J_per_m2": "The energy to part the interface into two relaxed slabs, with the film still strained.", "shortest_distance_across_A": "The shortest distance between an atom of the substrate and one of the film.", "interface_dipole_eV": "How far joining raises the film's levels against the substrate's, from where a common vacuum level puts them."}, "search": ["the learned potential PET-MAD, with D3's dispersion, relaxed 32 placings, and has a work of separation of 2.21 J/m² for this one, against its own bare slabs", "Cu₂O ends, before relaxing and in one cell of its face, in Cu, Cu₂O₂ at 1.5 Å, Cu₂ at 3.0 Å (the cut goes through a plane of Cu₂, and leaves it partly filled, with Cu)", "Ni₃P ends, before relaxing and in one cell of its face, in Ni₂, NiP at 0.4 Å, P at 1.0 Å, Ni at 1.3 Å"], "other_endings": [], "bonding": "shortest distance across 2.08 Å (Ni–O, the film's atom first); contacts within 1.17 times their covalent radii and 0.7 Å of both atoms' shortest: Ni–O 3.9 per nm² at 2.08–2.09 Å, Ni–Cu 25.6 per nm² at 2.33–2.74 Å, P–Cu 3.9 per nm² at 2.47–2.52 Å", "structure": {"cell_A": [[4.24, 0.0, 0.0], [0.0, 11.992, 0.0], [0.0, 0.0, 50.4]], "symbols": "Cu Cu Cu O O Cu Cu Cu Cu O O Cu Cu Cu Cu O O Cu Cu Cu Cu O O Cu Cu Cu Cu O O Cu Cu Cu Cu O O Cu Cu Cu Cu O O Cu Cu Cu Cu O O Cu Cu Cu Cu O O Cu Cu Cu Cu O O Cu Cu Cu Cu O O Cu Cu Cu Cu O O Cu Cu Cu Cu O O Cu Cu Cu Cu O O Cu Cu Cu Cu O O Cu Cu Cu Cu O O Cu Ni Ni P Ni P Ni Ni Ni Ni Ni Ni P Ni P Ni Ni Ni Ni P Ni P Ni Ni Ni Ni Ni Ni P Ni P Ni Ni Ni Ni P Ni P Ni Ni Ni Ni Ni Ni P Ni P Ni Ni Ni Ni P Ni P Ni Ni Ni Ni Ni Ni P Ni P Ni Ni", "substrate_atoms": 96, "positions_from_the_learned_potential_A": [[1.82, 3.0, 7.61], [3.36, 4.6, 8.43], [3.36, 1.41, 8.42], [0.05, 3.0, 8.27], [2.24, 0.0, 8.3], [1.14, 0.0, 9.74], [0.92, 3.0, 9.93], [3.24, 1.52, 11.28], [3.24, 4.49, 11.28], [0.05, 0.01, 11.24], [2.15, 3.0, 11.31], [1.06, 3.0, 12.76], [1.06, 0.0, 12.76], [3.18, 4.5, 14.26], [3.18, 1.5, 14.26], [0.0, 3.0, 14.26], [2.12, 0.0, 14.26], [1.06, 0.0, 15.76], [1.06, 3.0, 15.76], [3.18, 1.5, 17.26], [3.18, 4.5, 17.26], [0.0, 0.0, 17.26], [2.12, 3.0, 17.26], [1.06, 3.0, 18.76], [1.06, 0.0, 18.76], [3.18, 4.5, 20.26], [3.18, 1.5, 20.26], [0.0, 3.0, 20.26], [2.12, 0.0, 20.26], [1.06, 0.0, 21.76], [1.06, 3.0, 21.76], [3.18, 1.5, 23.26], [3.18, 4.5, 23.26], [0.0, 0.0, 23.26], [2.12, 3.0, 23.26], [1.06, 3.0, 24.76], [1.06, 0.0, 24.76], [3.23, 4.51, 26.13], [3.12, 1.45, 26.14], [4.18, 2.95, 26.2], [2.09, 11.92, 26.25], [0.79, 0.12, 27.55], [0.82, 3.17, 27.8], [2.45, 1.62, 29.04], [3.17, 4.49, 29.24], [3.64, 0.22, 28.73], [1.72, 3.29, 29.38], [1.77, 6.17, 30.42], [1.82, 9.0, 7.61], [3.36, 10.59, 8.43], [3.36, 7.41, 8.42], [0.05, 9.0, 8.27], [2.24, 6.0, 8.3], [1.14, 6.0, 9.74], [0.92, 8.99, 9.93], [3.24, 7.51, 11.28], [3.24, 10.48, 11.28], [0.05, 6.0, 11.24], [2.15, 9.0, 11.31], [1.06, 8.99, 12.76], [1.06, 6.0, 12.76], [3.18, 10.49, 14.26], [3.18, 7.49, 14.26], [0.0, 8.99, 14.26], [2.12, 6.0, 14.26], [1.06, 6.0, 15.76], [1.06, 8.99, 15.76], [3.18, 7.49, 17.26], [3.18, 10.49, 17.26], [0.0, 6.0, 17.26], [2.12, 8.99, 17.26], [1.06, 8.99, 18.76], [1.06, 6.0, 18.76], [3.18, 10.49, 20.26], [3.18, 7.49, 20.26], [0.0, 8.99, 20.26], [2.12, 6.0, 20.26], [1.06, 6.0, 21.76], [1.06, 8.99, 21.76], [3.18, 7.49, 23.26], [3.18, 10.49, 23.26], [0.0, 6.0, 23.26], [2.12, 8.99, 23.26], [1.06, 8.99, 24.76], [1.06, 6.0, 24.76], [3.23, 10.46, 26.3], [3.38, 7.53, 26.25], [0.17, 9.04, 26.36], [2.29, 6.07, 26.11], [1.24, 5.95, 27.6], [1.28, 8.89, 27.86], [3.54, 7.34, 29.09], [3.1, 10.49, 28.99], [0.28, 5.8, 29.13], [2.47, 8.81, 29.27], [0.18, 0.75, 30.38], [1.04, 4.96, 42.79], [2.01, 7.28, 42.69], [3.19, 5.57, 42.64], [0.94, 9.45, 42.39], [3.09, 8.96, 41.98], [4.23, 7.14, 41.56], [4.23, 4.67, 40.6], [2.08, 5.85, 40.6], [2.05, 8.15, 40.15], [4.19, 9.33, 40.04], [0.01, 6.82, 39.17], [3.03, 5.01, 38.85], [0.89, 4.62, 38.2], [3.2, 8.44, 38.24], [2.05, 6.69, 37.85], [1.08, 9.02, 37.85], [3.18, 4.99, 36.47], [4.16, 7.31, 36.5], [1.06, 5.56, 36.07], [2.99, 9.37, 36.09], [0.9, 9.0, 35.47], [2.1, 7.19, 35.16], [2.06, 4.66, 34.27], [4.13, 5.84, 34.18], [4.07, 8.14, 33.79], [2.01, 9.32, 33.6], [1.95, 6.85, 32.8], [0.88, 5.0, 32.38], [2.99, 4.54, 31.87], [0.83, 8.48, 31.85], [3.95, 6.73, 31.62], [2.89, 9.04, 31.25], [3.16, 10.95, 42.79], [4.13, 1.29, 42.69], [1.07, 11.56, 42.64], [3.06, 3.45, 42.39], [0.97, 2.96, 41.98], [2.11, 1.14, 41.56], [2.11, 10.67, 40.6], [4.2, 11.84, 40.6], [4.17, 2.15, 40.15], [2.07, 3.33, 40.04], [2.13, 0.82, 39.17], [0.91, 11.01, 38.85], [3.01, 10.62, 38.2], [1.08, 2.44, 38.24], [4.17, 0.69, 37.85], [3.2, 3.03, 37.85], [1.07, 10.99, 36.47], [2.06, 1.32, 36.49], [3.2, 11.56, 36.07], [0.88, 3.38, 36.09], [3.04, 3.0, 35.45], [0.01, 1.19, 35.16], [4.17, 10.65, 34.27], [2.04, 11.84, 34.19], [2.08, 2.14, 33.71], [0.01, 3.3, 33.62], [0.04, 0.76, 32.82], [3.0, 10.92, 32.4], [0.82, 10.6, 31.73], [3.28, 2.42, 31.82], [2.13, 0.69, 31.61], [1.07, 3.05, 31.29]], "relaxed_positions_A": [[1.82, 3.0, 7.61], [3.36, 4.6, 8.43], [3.36, 1.41, 8.42], [0.05, 3.0, 8.27], [2.24, 0.0, 8.3], [1.14, 0.0, 9.74], [0.92, 3.0, 9.93], [3.24, 1.52, 11.28], [3.24, 4.49, 11.28], [0.05, 0.01, 11.24], [2.15, 3.0, 11.31], [1.06, 3.0, 12.76], [1.06, 0.0, 12.76], [3.18, 4.5, 14.26], [3.18, 1.5, 14.26], [0.0, 3.0, 14.26], [2.12, 0.0, 14.26], [1.06, 0.0, 15.76], [1.06, 3.0, 15.76], [3.18, 1.5, 17.26], [3.18, 4.5, 17.26], [0.0, 0.0, 17.26], [2.12, 3.0, 17.26], [1.06, 3.0, 18.76], [1.06, 0.0, 18.76], [3.18, 4.5, 20.26], [3.18, 1.5, 20.26], [0.0, 3.0, 20.26], [2.12, 0.0, 20.26], [1.06, 0.0, 21.76], [1.06, 3.0, 21.76], [3.18, 1.5, 23.26], [3.18, 4.5, 23.26], [0.0, 0.0, 23.26], [2.12, 3.0, 23.26], [1.06, 3.0, 24.76], [1.06, 0.0, 24.76], [3.23, 4.51, 26.14], [3.09, 1.46, 26.17], [4.17, 2.94, 26.2], [2.09, 11.91, 26.25], [0.81, 0.12, 27.57], [0.82, 3.15, 27.79], [2.44, 1.6, 29.1], [3.17, 4.47, 29.25], [3.64, 0.21, 28.75], [1.71, 3.28, 29.38], [1.76, 6.15, 30.41], [1.82, 9.0, 7.61], [3.36, 10.59, 8.43], [3.36, 7.41, 8.42], [0.05, 9.0, 8.27], [2.24, 6.0, 8.3], [1.14, 6.0, 9.74], [0.92, 8.99, 9.93], [3.24, 7.51, 11.28], [3.24, 10.48, 11.28], [0.05, 6.0, 11.24], [2.15, 9.0, 11.31], [1.06, 8.99, 12.76], [1.06, 6.0, 12.76], [3.18, 10.49, 14.26], [3.18, 7.49, 14.26], [0.0, 8.99, 14.26], [2.12, 6.0, 14.26], [1.06, 6.0, 15.76], [1.06, 8.99, 15.76], [3.18, 7.49, 17.26], [3.18, 10.49, 17.26], [0.0, 6.0, 17.26], [2.12, 8.99, 17.26], [1.06, 8.99, 18.76], [1.06, 6.0, 18.76], [3.18, 10.49, 20.26], [3.18, 7.49, 20.26], [0.0, 8.99, 20.26], [2.12, 6.0, 20.26], [1.06, 6.0, 21.76], [1.06, 8.99, 21.76], [3.18, 7.49, 23.26], [3.18, 10.49, 23.26], [0.0, 6.0, 23.26], [2.12, 8.99, 23.26], [1.06, 8.99, 24.76], [1.06, 6.0, 24.76], [3.23, 10.46, 26.3], [3.38, 7.55, 26.25], [0.18, 9.05, 26.37], [2.29, 6.08, 26.11], [1.25, 5.95, 27.6], [1.32, 8.9, 27.83], [3.55, 7.32, 29.12], [3.13, 10.48, 29.04], [0.28, 5.77, 29.12], [2.48, 8.8, 29.26], [0.17, 0.72, 30.41], [1.04, 4.96, 42.86], [2.01, 7.28, 42.76], [3.19, 5.57, 42.71], [0.94, 9.45, 42.46], [3.09, 8.96, 42.05], [4.23, 7.14, 41.63], [4.23, 4.67, 40.68], [2.08, 5.85, 40.68], [2.05, 8.15, 40.23], [4.19, 9.33, 40.12], [0.01, 6.82, 39.25], [3.03, 5.01, 38.92], [0.89, 4.62, 38.28], [3.2, 8.44, 38.32], [2.05, 6.69, 37.93], [1.08, 9.02, 37.92], [3.19, 4.99, 36.53], [4.16, 7.31, 36.56], [1.07, 5.57, 36.12], [3.0, 9.38, 36.14], [0.91, 8.99, 35.51], [2.11, 7.19, 35.19], [2.06, 4.66, 34.31], [4.13, 5.85, 34.23], [4.09, 8.15, 33.82], [2.03, 9.31, 33.63], [1.97, 6.85, 32.82], [0.88, 5.0, 32.41], [2.99, 4.55, 31.92], [0.84, 8.48, 31.86], [3.97, 6.73, 31.65], [2.9, 9.06, 31.28], [3.16, 10.95, 42.86], [4.13, 1.29, 42.76], [1.07, 11.56, 42.71], [3.06, 3.46, 42.46], [0.97, 2.96, 42.05], [2.11, 1.15, 41.63], [2.11, 10.67, 40.68], [4.2, 11.85, 40.68], [4.17, 2.15, 40.23], [2.07, 3.34, 40.12], [2.13, 0.82, 39.25], [0.91, 11.01, 38.92], [3.01, 10.62, 38.28], [1.08, 2.44, 38.32], [4.17, 0.7, 37.93], [3.2, 3.03, 37.92], [1.08, 10.99, 36.52], [2.06, 1.32, 36.55], [3.2, 11.57, 36.12], [0.89, 3.39, 36.16], [3.04, 3.0, 35.5], [0.02, 1.19, 35.21], [4.18, 10.65, 34.31], [2.05, 11.84, 34.22], [2.08, 2.15, 33.76], [0.01, 3.3, 33.67], [0.04, 0.76, 32.86], [3.02, 10.93, 32.42], [0.83, 10.61, 31.78], [3.25, 2.43, 31.86], [2.12, 0.7, 31.67], [1.04, 3.04, 31.33]], "largest_force_eV_per_A": 0.015}, "notes_on_the_results": {"warnings": ["Alone, the slab of Cu₂O has states deep in its gap, as a face that isn't fully reconstructed does. Its bare levels, the dipole and the work may therefore be far from a real surface's, and so may the line-up where the crystals hardly bond.", "The joined cell has rearranged, moving an atom of Cu in Cu₂O by 1.2 Å, and another search could end elsewhere.", "Alone, the slab of Cu₂O has rearranged, moving an atom of Cu by 2.1 Å. Its bare levels are that slab's, and the work is measured against it.", "The method joins the film to the table's slab again only where under 0.5 J/m² of work is left, so this joined cell is the search's own, and may not be the lowest. A lower one would have a higher work, and could have another line-up and dipole.", "The comparison with measurements had each search's own bare slabs and joined cell, so it doesn't test a work that is found this way."], "why_null": "Values of bare_ionisation_energy_eV, bare_electron_affinity_eV and interface_dipole_eV that aren't known to be sound are left out."}, "run_times": ["structure search with the learned potential PET-MAD and D3 (160 atoms): 252 s on 16 vCPUs (Intel Xeon).", "r²SCAN+rVV10 potentials and edges of a bulk crystal in our DFT code (6 atoms): 6 s on 16 vCPUs (AMD EPYC).", "HSE06 band edges of a bulk crystal in our DFT code (6 atoms): 9 s on 16 vCPUs (AMD EPYC).", "r²SCAN+rVV10 relaxation of a slab in our DFT code, 3 runs (64 to 160 atoms): 96 to 582 s each on 16 vCPUs (Intel Xeon).", "r²SCAN+rVV10 single point of a slab in our DFT code (160 atoms): 375 s on 60 vCPUs (Intel Xeon).", "r²SCAN+rVV10 single point of a slab in our DFT code, 2 runs (64 to 96 atoms): 116 to 191 s each on 16 vCPUs (Intel Xeon).", "r²SCAN+rVV10 single point of the table's slab in our DFT code (96 atoms): 267 s on 16 vCPUs (AMD EPYC).", "HSE06 band edges of Cu₂O, at listed points and over the zone, in our DFT code (6 atoms): 9 s on 16 vCPUs (AMD EPYC)."]}